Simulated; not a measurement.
{"property": "segregation of a dopant, solute or vacancy to a planar fault", "host": "GaAs", "host_structure": "zinc-blende", "fault": "coherent twin boundary on (1 1 1)", "guest": "Sn on a site of As, at a charge of −1", "series": ["Guests on sites of As at the coherent twin boundary on (1 1 1) in zinc-blende GaAs"], "definition": "A segregation energy is that of the cell with the guest at a site, less that with it at the reference, 7.8 Å from the fault's middle. A negative one means that the fault binds the guest. The twin is a rotated one, which keeps the crystal's polarity. The cell has a uniform background of opposite charge, and no free carriers. The record is for this charge alone, which needn't be the stable one. The fault is polar: in r²SCAN an electron's potential energy steps by +0.001 eV across it, as the height rises towards the cation face. So a negative guest lies 0.001 eV higher anywhere above the fault, until free carriers screen the step. Its energies are shifted to count from the crystal on the other side, with the repeated cell's own field taken out. Every method takes r²SCAN's step, so they agree more than they otherwise would. ", "method": "r²SCAN in VASP 6.6.1, with plane waves and PAW, in a fixed periodic cell of 240 sites, in which the faults lie 16 Å apart and the guest 13.9 Å from its images. The learned potential PET-MAD, which knows no charge, relaxed 20 starts, with the guest or its neighbours pushed off each site. r²SCAN relaxed every atom, from each ideal site, shaken and without symmetry. It took the PAW files As, Ga and Sn_d, and our own optimiser moved the atoms. Any Bader charges are critic2's, on VASP's grid, and any moments are within the PAW spheres. The plane waves had a cutoff of 350 eV, with Gaussian smearing of 0.01 eV, and energies are taken to zero width. The k-mesh was 2×2×1, shifted off Γ. Each final structure was run with and without spin, unless it had closed shells and a gap of over 0.4 eV, and the lower state kept. HSE06 and PBEsol repeated the main sites as single points on r²SCAN's structures, at 350 and 350 eV. The structures were scaled by 1.002 for PBEsol, which brings the pure host to that functional's own volume. HSE06 began from r²SCAN's spin, at the one k-point (¼, ¼, ¼) and with a coarser grid for the orbitals, and its energies add r²SCAN's change from those to its own mesh and grid. There is no spin–orbit coupling, and no vibration or temperature. Neighbours are listed out to 3.00 Å, or to 1.22 times the nearest one's distance if that is more. The clean fault's and the perfect crystal's values are from smaller cells, with their own meshes and cutoffs. VASP's warning BRMIX is harmless where it comes from starting a charged cell with neutral atoms' densities.", "known_errors": "No segregation energy has been checked against a measurement. Wider or longer cells moved ten guests' energies by 0.003 eV (3%) on average, and at most by 0.019. A search with about three times the starts, and harder shakes, changed one of 32 cases drawn at random by over 0.01 eV: an interstitial H, by 0.08. None of those guests had a lone pair. Any checks and tests that are quoted were made in another program, our DFT code, on like cells. On 33 cases in semiconductors, the two programs' segregation energies differed on average by 0.005 eV (2%) in r²SCAN and 0.004 (2%) in HSE06, and at most by 0.04 of 1.5 eV.", "segregation_energy_on_the_site_nearest_the_fault's_middle_eV": {"r2SCAN": -0.013, "HSE06": -0.012, "PBEsol": -0.008}, "agreement": "A method is within 0.01 of zero, so the sign is unsure. They span 0.005, or 45% of their mean size.", "sites": [{"height_ang": 1.23, "segregation_energy_eV": {"r2SCAN": -0.013, "HSE06": -0.012, "PBEsol": -0.008}, "r2SCAN": {"without_the_guest": {"stacking": "hexagonal", "neighbours_ang": "3 Ga at 2.456, 1 Ga at 2.469"}, "neighbours_ang": "3 Ga at 2.532, 1 Ga at 2.545", "move_off_the_site_ang": 0.01, "bader_charge_e": -0.1, "gap_on_a_mesh_that_misses_the_band_edges_eV": 1.44}}, {"height_ang": -2.06, "segregation_energy_eV": {"r2SCAN": -0.001, "HSE06": -0.002, "PBEsol": 0.001}, "r2SCAN": {"without_the_guest": {"stacking": "cubic", "neighbours_ang": "4 Ga at 2.457"}, "neighbours_ang": "4 Ga at 2.532", "move_off_the_site_ang": 0.01, "bader_charge_e": -0.1, "gap_on_a_mesh_that_misses_the_band_edges_eV": 1.45}}, {"height_ang": 4.51, "segregation_energy_eV": {"r2SCAN": 0.0}, "r2SCAN": {"without_the_guest": {"stacking": "cubic", "neighbours_ang": "4 Ga at 2.455"}, "neighbours_ang": "4 Ga at 2.530", "move_off_the_site_ang": 0.0, "bader_charge_e": -0.1, "gap_on_a_mesh_that_misses_the_band_edges_eV": 1.47}}, {"height_ang": -5.33, "segregation_energy_eV": {"r2SCAN": -0.001}, "r2SCAN": {"without_the_guest": {"stacking": "cubic", "neighbours_ang": "4 Ga at 2.456"}, "neighbours_ang": "3 Ga at 2.530, 1 Ga at 2.534", "move_off_the_site_ang": 0.0, "bader_charge_e": -0.1, "gap_on_a_mesh_that_misses_the_band_edges_eV": 1.48}}, {"height_ang": 7.78, "role": "the reference", "stands_at_eV": 0.001, "r2SCAN": {"without_the_guest": {"stacking": "cubic", "neighbours_ang": "4 Ga at 2.456"}, "neighbours_ang": "4 Ga at 2.530", "move_off_the_site_ang": 0.0, "bader_charge_e": -0.1, "gap_on_a_mesh_that_misses_the_band_edges_eV": 1.48}}], "clean_fault_r2SCAN": {"energy_mJ_per_m2": 24.1, "expansion_along_the_normal_ang": 0.014, "volume_for_each_site_ang3": 22.83}, "perfect_crystal_r2SCAN": {"space_group": "F-43m (216)", "unstrained_cell_to_which_the_indices_refer": {"a_ang": 5.672, "b_ang": 5.672, "c_ang": 5.672, "alpha": 90.0, "beta": 90.0, "gamma": 90.0}, "bulk_modulus_at_fixed_shape_and_sites_GPa": 74, "unstrained_gap_on_its_own_denser_mesh_eV": 0.98}, "structures_r2SCAN": {"about": "The atoms are those nearest the guest, in Å from it, with z along the fault's normal.", "cell_ang": [[12.032, -6.947, 0.0], [0.0, 13.893, 0.0], [0.0, 0.0, 32.775]], "at_a_height_of_1.23_ang": ["Sn 0.000 0.000 0.000", "Ga 2.065 1.192 0.849", "Ga -0.001 -2.385 0.850", "Ga -2.066 1.192 0.849", "Ga 0.002 0.001 -2.545", "As 2.041 3.500 0.011", "As 4.051 0.017 0.011", "As -2.011 -3.517 0.011", "As 2.010 -3.516 0.011", "As -4.051 0.018 0.011", "As -2.040 3.499 0.011", "As 0.000 -2.351 3.308", "As 2.037 1.177 3.308", "As -2.037 1.177 3.308", "As 0.001 -2.327 -3.338", "As -2.015 1.164 -3.338", "As 2.017 1.164 -3.339"], "at_the_reference": ["Sn 0.000 0.000 0.000", "Ga 2.067 1.192 0.839", "Ga -2.066 1.192 0.840", "Ga 0.000 -2.386 0.840", "Ga 0.001 -0.004 -2.533", "As -2.035 3.501 0.006", "As -4.050 0.012 0.006", "As 2.038 3.501 0.005", "As -2.014 -3.515 0.006", "As 2.015 -3.514 0.006", "As 2.035 1.177 3.300", "As 4.052 0.012 0.005", "As -0.002 -2.351 3.301", "As 0.002 2.325 -3.319", "As -2.015 -1.168 -3.319", "As -2.039 1.177 3.302", "As 2.019 -1.168 -3.319"]}, "run_times": ["r²SCAN relaxation of the perfect crystal, in VASP (2 atoms): 119 s on 16 vCPUs (AMD EPYC).", "r²SCAN relaxation of a fault, with single points of it and of the perfect crystal, in VASP, 2 runs (20 to 44 atoms): 1,407 to 1,869 s each on 32 vCPUs (AMD EPYC).", "a search of a guest's sites and forms on the learned potential PET-MAD (240 atoms): 122 s on 16 vCPUs (AMD EPYC).", "r²SCAN runs of the wide cell without a guest, in VASP, 2 runs (240 atoms): 844 to 3,618 s each on 32 vCPUs (AMD EPYC).", "r²SCAN relaxation and single point of a guest at one site, in VASP, 5 runs (240 atoms): 2,419 to 3,506 s each on 32 vCPUs (AMD EPYC, Intel Xeon).", "HSE06 single points on r²SCAN's structures, in VASP, 3 runs (240 atoms): 4,753 to 7,708 s each on 32 vCPUs (AMD EPYC, Intel Xeon).", "PBEsol search for the perfect crystal's volume, in VASP (2 atoms): 22 s on 16 vCPUs (Intel Xeon).", "PBEsol single points on r²SCAN's structures, in VASP, 3 runs (240 atoms): 298 to 447 s each on 32 vCPUs (AMD EPYC)."]}